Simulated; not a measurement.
{"material": "Fddd Ag₂SO₄(011) on F-43m CdTe(110)", "family": "junctions of semiconductors and insulators", "design": {"substrate": "CdTe", "film": "Ag2SO4", "fit": 1}, "method": "One abrupt interface between two stoichiometric slabs in vacuum, at 0 K, with the film strained to the substrate. Indices are on the axes of each space group's standard setting. Each crystal was relaxed beforehand in r²SCAN+rVV10 in VASP. The learned potential PET-MAD ranked its faces and endings, and with D3 chose the arrangement, and but for magnetic metals and some other magnets set the film's thinning and inner displacements and each slab's far face, which DFT holds as they are. r²SCAN+rVV10 in our DFT code (PAW, 480 eV, dipole correction) relaxed up to 6 Å on each side of the interface, and the same atoms of each slab alone, for up to three pairs of endings. The values are those of the pair with the highest work of separation less the cost of its two cuts, which is the potential's less what the bare slabs gain in DFT. Band edges are those of the unstrained bulk crystals in HSE06, plus any spin–orbit shift from r²SCAN in VASP, lined up by the atoms' potentials in each slab's middle, and followed to the interface along any field there.", "check_against_measurements": {"summary": "The valence offsets were compared with published measurements on 103 pairs, whatever face was measured, and the conduction offsets on 40, many of them derived from measured gaps. They were 0.91 and 0.93 eV off (root mean square). Half of the valence offsets were within 0.38 eV, but 19 missed by over 1 eV, and the worst by 3.9 eV. Sorted afterwards, those with a face that is said to be made neutral by a partly filled plane, or with a warning of a field, did no better than predicting no change, and those with a gap of over 6 eV were about 1.2 eV off. The work and the dipole are unchecked. About a fifth of the library was added after this comparison: most of its magnets, ordered alloys and semimetals, every crystal of over 24 atoms, and those with Pr, Nd or a noble gas.", "properties": {"valence offset": {"bar": "missed, with a mean error in a change of 0.92 eV, against a bar of 0.35 and 1.76 for predicting no change", "least_change_taken_as_resolved": "0.95 eV"}, "conduction offset": {"bar": "missed, with a mean error in a change of 0.70 eV, against a bar of 0.35 and 1.42 for predicting no change", "least_change_taken_as_resolved": "0.95 eV"}}}, "known_limit": "Our DFT code often warns that a k-mesh, which is shifted off Γ, lacks the crystal's symmetry. For 107 bulk crystals with that warning, the HSE06 gaps were within 0.1 eV of VASP's. Its effect on the slabs is untested.", "warnings": ["Nothing tests how far the two crystals would react in time, or whether this interface could be grown. Other faces, endings or oxygen contents can give very different values."], "caution": "Some of these results are doubtful; see the notes after them.", "substrate": {"formula": "CdTe", "space_group": "F-43m", "lattice_lengths_A": [6.527, 6.527, 6.527], "face": "(110)", "cells_in_the_ending": 1, "outer_planes_before_relaxing": "CdTe, CdTe at 2.3 Å", "on_the_relaxed_bare_face": "each element's outermost atom lies at a depth of 0.0 Å for Te and 0.8 Å for Cd", "hse06_gap_eV": 1.29, "r2scan_rvv10_gap_without_spin_orbit_coupling_eV": 1.17, "spin_orbit_coupling_included": true, "bare_ionisation_energy_eV": 5.45, "bare_electron_affinity_eV": 4.16}, "film": {"formula": "Ag2SO4", "space_group": "Fddd", "lattice_lengths_A": [5.774, 10.155, 12.617], "face": "(011)", "cells_in_the_ending": 1, "outer_planes_before_relaxing": "Ag₂O₂, S₂O₄ at 1.4 Å, Ag₂O₂ at 2.8 Å", "on_the_relaxed_bare_face": "each element's outermost atom lies at a depth of 0.0 Å for O, 0.3 Å for Ag and 1.2 Å for S", "note": "The lattice lengths are the unstrained crystal's, and the bare levels the strained film's.", "hse06_gap_eV": 3.16, "r2scan_rvv10_gap_without_spin_orbit_coupling_eV": 1.77, "spin_orbit_coupling_included": true, "bare_ionisation_energy_eV": 7.02, "bare_electron_affinity_eV": 3.86}, "fit": "2 cells of Ag₂SO₄(011) on 3 of CdTe(110), with [01-1] along [1-1-2], in 90.4 Å² and 200 atoms; the film is strained by −1.3% and −2.1% in the plane and +3.2% along its normal", "values": {"valence_offset_eV": -0.81, "conduction_offset_eV": 1.06, "work_of_separation_J_per_m2": 0.6, "shortest_distance_across_A": 2.26, "interface_dipole_eV": 0.76, "alignment": "straddling (type I), with the lower conduction edge in CdTe and the higher valence edge in CdTe"}, "standard_errors": {}, "definitions": {"valence_offset_eV": "The film's valence edge less the substrate's.", "conduction_offset_eV": "The film's conduction edge less the substrate's.", "work_of_separation_J_per_m2": "The energy to part the interface into two relaxed slabs, with the film still strained.", "shortest_distance_across_A": "The shortest distance between an atom of the substrate and one of the film.", "interface_dipole_eV": "How far joining raises the film's levels against the substrate's, from where a common vacuum level puts them."}, "search": ["the learned potential PET-MAD, with D3's dispersion, relaxed 32 placings, and has a work of separation of 0.58 J/m² for this one", "CdTe ends, before relaxing and in one cell of its face, in CdTe, CdTe at 2.3 Å", "Ag₂SO₄ ends, before relaxing and in one cell of its face, in Ag₂O₂, S₂O₄ at 1.4 Å, Ag₂O₂ at 2.8 Å"], "other_endings": [], "bonding": "shortest distance across 2.26 Å (O–Cd, the film's atom first); contacts within 1.17 times their covalent radii and 0.7 Å of both atoms' shortest: O–Cd 2.2 per nm² at 2.26–2.36 Å, Ag–Te 4.4 per nm² at 2.61–2.75 Å, Ag–Cd 2.2 per nm² at 2.86–2.99 Å", "structure": {"cell_A": [[4.615, 6.527, 0.0], [-9.23, 6.527, 0.0], [0.0, 0.0, 56.0]], "symbols": "Cd Te Cd Te Cd Te Cd Te Cd Te Cd Te Cd Te Cd Te Cd Te Cd Te Cd Te Cd Te Cd Te Cd Te Cd Te Cd Te Cd Te Cd Te Cd Te Cd Te Cd Te Cd Te Cd Te Cd Te Cd Te Cd Te Cd Te Cd Te Cd Te Cd Te Ag Ag O O O O S S O O O O Ag Ag Ag Ag O O O O S S O O O O Ag Ag Ag Ag O O O O S S O O O O Ag Ag Ag Ag O O O O S S O O O O Ag Ag Ag Ag O O O O S S O O O O Ag Ag Ag Ag O O O O S S O O O O Ag Ag Ag Ag O O O O S S O O O O Ag Ag Ag Ag O O O O S S O O O O Ag Ag Ag Ag O O O O S S O O O O Ag Ag Ag Ag O O O O S S O O O O Ag Ag", "substrate_atoms": 60, "positions_from_the_learned_potential_A": [[-2.31, 10.26, 7.76], [-4.62, 11.57, 6.95], [-4.62, 6.46, 9.37], [-2.31, 8.11, 9.5], [-2.31, 9.79, 11.76], [-4.62, 11.42, 11.76], [-4.62, 13.05, 14.07], [-2.31, 8.16, 14.07], [-2.31, 9.79, 16.38], [-4.62, 11.42, 16.38], [-4.62, 6.53, 18.69], [-2.31, 8.16, 18.69], [-2.31, 9.79, 20.99], [-4.62, 11.42, 20.99], [-4.62, 6.53, 23.3], [-2.31, 8.16, 23.3], [-2.4, 9.89, 25.53], [-4.61, 11.61, 25.72], [-4.79, 6.81, 27.3], [-2.49, 8.26, 27.77], [2.3, 3.73, 7.76], [-0.0, 5.04, 6.95], [-4.62, 12.99, 9.37], [-6.93, 8.11, 9.5], [2.31, 3.26, 11.76], [0.0, 4.9, 11.76], [0.0, 6.53, 14.07], [-6.92, 8.16, 14.07], [2.31, 3.26, 16.38], [0.0, 4.9, 16.38], [0.0, 0.0, 18.69], [-6.92, 8.16, 18.69], [-6.92, 9.79, 20.99], [0.0, 4.9, 20.99], [0.0, 0.0, 23.3], [-6.92, 8.16, 23.3], [-6.82, 9.92, 25.49], [0.02, 4.93, 25.68], [0.01, 0.35, 27.96], [-6.95, 8.44, 27.88], [-2.31, 3.73, 7.76], [-4.62, 5.04, 6.95], [-0.0, 6.46, 9.37], [2.3, 8.11, 9.5], [-2.31, 3.26, 11.76], [-4.62, 4.9, 11.76], [-4.62, 6.53, 14.07], [2.31, 8.16, 14.07], [-2.31, 3.26, 16.38], [-4.62, 4.9, 16.38], [0.0, 6.53, 18.69], [2.31, 8.16, 18.69], [-2.31, 3.26, 20.99], [-4.62, 4.9, 20.99], [0.0, 6.53, 23.3], [2.31, 8.16, 23.3], [-2.19, 3.19, 25.63], [-4.57, 4.75, 25.5], [-0.19, 6.72, 27.87], [-2.44, 1.77, 28.1], [-0.7, 4.93, 48.71], [-1.75, 10.58, 48.7], [-1.84, 6.73, 49.05], [-4.3, 3.58, 49.04], [0.89, 7.96, 48.04], [-4.04, 6.56, 48.03], [-2.65, 7.06, 47.86], [-3.71, 2.92, 47.87], [-2.68, 8.54, 47.68], [-2.31, 3.37, 47.69], [-4.47, 3.25, 46.62], [-2.08, 6.45, 46.62], [-5.29, 5.53, 46.25], [0.34, 6.44, 46.26], [-1.47, 8.63, 45.29], [-2.62, 4.56, 45.3], [2.32, 7.62, 44.93], [-0.21, 4.52, 44.93], [-4.22, 5.72, 43.83], [0.17, 7.53, 43.83], [1.56, 8.02, 43.71], [-4.21, 7.2, 43.71], [-3.05, 2.98, 43.58], [-2.81, 7.69, 43.57], [-0.35, 4.33, 42.5], [2.17, 7.43, 42.49], [-1.24, 6.54, 42.17], [-4.66, 4.07, 42.18], [-1.9, 3.08, 41.15], [-3.09, 8.84, 41.15], [-2.78, 5.29, 40.84], [-0.7, 8.74, 40.84], [-0.1, 6.66, 39.75], [-4.94, 5.2, 39.74], [-3.55, 5.69, 39.63], [-0.09, 8.14, 39.63], [-3.54, 7.17, 39.5], [1.31, 8.62, 39.49], [-0.85, 8.53, 38.41], [-2.94, 5.1, 38.41], [-1.73, 10.74, 38.09], [-0.54, 5.0, 38.1], [-2.39, 7.28, 37.07], [-3.58, 3.24, 37.07], [1.34, 6.23, 36.75], [-1.19, 3.15, 36.76], [-5.21, 4.33, 35.66], [-0.82, 6.13, 35.66], [0.58, 6.63, 35.54], [-5.19, 5.81, 35.54], [0.58, 8.11, 35.42], [-3.8, 6.29, 35.41], [-1.34, 2.93, 34.33], [1.19, 6.06, 34.32], [-2.3, 5.17, 34.03], [-1.04, 9.03, 33.95], [1.64, 8.23, 32.84], [-3.84, 7.42, 32.95], [-3.75, 3.94, 32.52], [-1.72, 7.4, 31.59], [-1.11, 5.1, 32.01], [-1.43, 10.34, 31.84], [-4.71, 4.36, 31.45], [-0.83, 6.3, 31.17], [-4.78, 5.85, 31.45], [0.59, 6.71, 31.29], [-1.09, 5.86, 29.76], [-4.31, 3.87, 30.14], [2.29, 6.06, 29.64], [-1.88, 3.45, 30.22], [-5.32, 8.2, 48.71], [2.87, 7.31, 48.7], [-6.45, 9.99, 49.05], [-8.91, 6.84, 49.04], [-3.73, 11.23, 48.04], [0.57, 3.29, 48.03], [1.97, 3.8, 47.86], [-8.33, 6.18, 47.87], [1.93, 5.27, 47.68], [-6.92, 6.63, 47.69], [-9.09, 6.51, 46.62], [-6.69, 9.72, 46.62], [-0.68, 2.26, 46.25], [-4.28, 9.71, 46.26], [3.15, 5.37, 45.29], [-7.24, 7.82, 45.3], [-2.3, 10.89, 44.93], [-4.83, 7.79, 44.93], [0.39, 2.46, 43.83], [-4.45, 10.79, 43.83], [-3.05, 11.29, 43.71], [0.41, 3.94, 43.71], [-7.66, 6.24, 43.58], [1.8, 4.42, 43.57], [-4.97, 7.59, 42.5], [-2.44, 10.7, 42.49], [-5.86, 9.81, 42.17], [-0.05, 0.8, 42.18], [-6.51, 6.35, 41.15], [1.52, 5.57, 41.15], [-7.4, 8.56, 40.84], [-5.32, 12.0, 40.84], [-4.72, 9.92, 39.75], [-0.32, 1.94, 39.74], [1.07, 2.43, 39.63], [-4.7, 11.4, 39.63], [1.07, 3.91, 39.5], [-3.31, 11.88, 39.49], [-5.46, 11.79, 38.41], [-7.55, 8.37, 38.41], [2.88, 7.48, 38.09], [-5.16, 8.26, 38.1], [2.23, 4.02, 37.07], [-8.2, 6.51, 37.07], [-3.28, 9.49, 36.75], [-5.81, 6.41, 36.76], [-0.6, 1.07, 35.66], [-5.43, 9.4, 35.66], [-4.04, 9.89, 35.54], [-0.58, 2.55, 35.54], [-4.03, 11.37, 35.42], [0.82, 3.03, 35.41], [-5.94, 6.22, 34.33], [-3.4, 9.31, 34.33], [-6.76, 8.43, 33.97], [3.59, 6.1, 33.96], [-3.02, 11.63, 33.07], [0.75, 3.99, 32.95], [-8.3, 7.32, 32.56], [-6.12, 10.69, 32.79], [-5.61, 8.66, 31.62], [3.36, 7.12, 31.57], [0.14, 1.06, 31.33], [-5.61, 10.14, 31.49], [0.16, 2.5, 31.04], [-4.22, 10.62, 31.3], [2.76, 4.02, 30.37], [-8.52, 6.79, 30.21], [-2.68, 9.36, 30.11], [-5.87, 7.09, 29.92]], "relaxed_positions_A": [[-2.31, 10.26, 7.76], [-4.62, 11.57, 6.95], [-4.62, 6.46, 9.37], [-2.31, 8.11, 9.5], [-2.31, 9.79, 11.76], [-4.62, 11.42, 11.76], [-4.62, 13.05, 14.07], [-2.31, 8.16, 14.07], [-2.31, 9.79, 16.38], [-4.62, 11.42, 16.38], [-4.62, 6.53, 18.69], [-2.31, 8.16, 18.69], [-2.31, 9.79, 20.99], [-4.62, 11.42, 20.99], [-4.62, 6.53, 23.3], [-2.31, 8.16, 23.3], [-2.4, 9.89, 25.53], [-4.61, 11.61, 25.72], [-4.79, 6.81, 27.34], [-2.48, 8.27, 27.78], [2.3, 3.73, 7.76], [-0.0, 5.04, 6.95], [-4.62, 12.99, 9.37], [-6.93, 8.11, 9.5], [2.31, 3.26, 11.76], [0.0, 4.9, 11.76], [0.0, 6.53, 14.07], [-6.92, 8.16, 14.07], [2.31, 3.26, 16.38], [0.0, 4.9, 16.38], [0.0, 0.0, 18.69], [-6.92, 8.16, 18.69], [-6.92, 9.79, 20.99], [0.0, 4.9, 20.99], [0.0, 0.0, 23.3], [-6.92, 8.16, 23.3], [-6.82, 9.91, 25.49], [0.02, 4.92, 25.68], [0.02, 0.36, 27.97], [-6.94, 8.47, 27.9], [-2.31, 3.73, 7.76], [-4.62, 5.04, 6.95], [-0.0, 6.46, 9.37], [2.3, 8.11, 9.5], [-2.31, 3.26, 11.76], [-4.62, 4.9, 11.76], [-4.62, 6.53, 14.07], [2.31, 8.16, 14.07], [-2.31, 3.26, 16.38], [-4.62, 4.9, 16.38], [0.0, 6.53, 18.69], [2.31, 8.16, 18.69], [-2.31, 3.26, 20.99], [-4.62, 4.9, 20.99], [0.0, 6.53, 23.3], [2.31, 8.16, 23.3], [-2.2, 3.18, 25.64], [-4.57, 4.77, 25.52], [-0.17, 6.72, 27.87], [-2.44, 1.78, 28.13], [-0.71, 4.93, 48.68], [-1.76, 10.57, 48.68], [-1.85, 6.72, 49.02], [-4.3, 3.57, 49.02], [0.88, 7.95, 48.02], [-4.05, 6.55, 48.01], [-2.66, 7.05, 47.84], [-3.72, 2.91, 47.84], [-2.69, 8.53, 47.66], [-2.32, 3.36, 47.67], [-4.48, 3.24, 46.6], [-2.09, 6.45, 46.6], [-5.3, 5.52, 46.22], [0.33, 6.44, 46.23], [-1.48, 8.62, 45.27], [-2.63, 4.55, 45.28], [2.31, 7.61, 44.9], [-0.22, 4.52, 44.9], [-4.23, 5.72, 43.8], [0.16, 7.52, 43.8], [1.55, 8.01, 43.69], [-4.22, 7.19, 43.68], [-3.06, 2.97, 43.56], [-2.82, 7.68, 43.55], [-0.36, 4.32, 42.47], [2.16, 7.42, 42.47], [-1.25, 6.53, 42.15], [-4.67, 4.06, 42.15], [-1.91, 3.07, 41.13], [-3.1, 8.83, 41.13], [-2.79, 5.28, 40.81], [-0.71, 8.73, 40.81], [-0.11, 6.65, 39.72], [-4.95, 5.19, 39.72], [-3.56, 5.68, 39.6], [-0.1, 8.13, 39.6], [-3.55, 7.16, 39.48], [1.3, 8.61, 39.47], [-0.86, 8.52, 38.39], [-2.94, 5.09, 38.39], [-1.74, 10.73, 38.06], [-0.55, 4.99, 38.07], [-2.4, 7.27, 37.05], [-3.59, 3.23, 37.05], [1.33, 6.22, 36.73], [-1.2, 3.14, 36.73], [-5.22, 4.32, 35.64], [-0.83, 6.12, 35.64], [0.57, 6.62, 35.52], [-5.2, 5.8, 35.52], [0.57, 8.1, 35.4], [-3.81, 6.28, 35.39], [-1.35, 2.92, 34.3], [1.18, 6.05, 34.3], [-2.29, 5.16, 34.02], [-1.03, 9.04, 33.94], [1.64, 8.24, 32.84], [-3.84, 7.42, 32.94], [-3.72, 3.95, 32.5], [-1.74, 7.39, 31.58], [-1.09, 5.1, 32.0], [-1.42, 10.32, 31.85], [-4.7, 4.36, 31.45], [-0.83, 6.31, 31.17], [-4.79, 5.86, 31.45], [0.58, 6.75, 31.28], [-1.09, 5.86, 29.75], [-4.31, 3.88, 30.13], [2.31, 6.07, 29.65], [-1.88, 3.47, 30.22], [-5.33, 8.19, 48.68], [2.86, 7.3, 48.68], [-6.46, 9.98, 49.02], [-8.92, 6.83, 49.02], [-3.74, 11.22, 48.02], [0.56, 3.29, 48.01], [1.96, 3.79, 47.84], [-8.33, 6.18, 47.84], [1.92, 5.26, 47.66], [-6.93, 6.62, 47.67], [-9.1, 6.5, 46.6], [-6.7, 9.71, 46.6], [-0.69, 2.25, 46.22], [-4.28, 9.7, 46.23], [3.14, 5.36, 45.27], [-7.24, 7.81, 45.28], [-2.31, 10.88, 44.9], [-4.83, 7.78, 44.9], [0.38, 2.45, 43.8], [-4.45, 10.78, 43.8], [-3.06, 11.28, 43.69], [0.4, 3.93, 43.68], [-7.67, 6.23, 43.56], [1.79, 4.41, 43.55], [-4.98, 7.58, 42.47], [-2.45, 10.69, 42.47], [-5.86, 9.8, 42.15], [-0.06, 0.79, 42.15], [-6.52, 6.34, 41.13], [1.51, 5.56, 41.13], [-7.41, 8.55, 40.81], [-5.33, 11.99, 40.81], [-4.73, 9.91, 39.72], [-0.33, 1.93, 39.72], [1.06, 2.42, 39.6], [-4.71, 11.39, 39.6], [1.07, 3.9, 39.48], [-3.32, 11.88, 39.47], [-5.47, 11.78, 38.39], [-7.56, 8.36, 38.39], [2.87, 7.47, 38.06], [-5.17, 8.25, 38.07], [2.22, 4.01, 37.05], [-8.21, 6.5, 37.05], [-3.29, 9.48, 36.73], [-5.82, 6.4, 36.73], [-0.6, 1.06, 35.64], [-5.44, 9.39, 35.64], [-4.05, 9.88, 35.52], [-0.59, 2.54, 35.52], [-4.04, 11.36, 35.4], [0.81, 3.02, 35.39], [-5.95, 6.21, 34.3], [-3.41, 9.3, 34.3], [-6.75, 8.42, 33.96], [3.57, 6.1, 33.95], [-3.02, 11.63, 33.07], [0.74, 3.97, 32.96], [-8.29, 7.34, 32.57], [-6.13, 10.7, 32.78], [-5.61, 8.66, 31.61], [3.37, 7.12, 31.57], [0.15, 1.07, 31.34], [-5.6, 10.15, 31.49], [0.16, 2.51, 31.04], [-4.2, 10.62, 31.31], [2.79, 4.04, 30.36], [-8.51, 6.8, 30.22], [-2.7, 9.31, 30.16], [-5.94, 7.05, 29.95]], "largest_force_eV_per_A": 0.062}, "notes_on_the_results": {"warnings": ["The joined cell has rearranged, moving an atom of O in Ag₂SO₄ by 1.5 Å, and another search could end elsewhere."]}, "run_times": ["structure search with the learned potential PET-MAD and D3 (200 atoms): 584 s on 16 vCPUs (Intel Xeon).", "r²SCAN+rVV10 potentials and edges of a bulk crystal in our DFT code, 2 runs (2 to 14 atoms): 4 to 7 s each on 16 vCPUs (AMD EPYC).", "HSE06 band edges of a bulk crystal in our DFT code, 2 runs (2 to 14 atoms): 9 to 24 s each on 16 vCPUs (AMD EPYC).", "r²SCAN+rVV10 relaxation of a slab in our DFT code, 3 runs (60 to 200 atoms): 56 to 451 s each on 16 vCPUs (AMD EPYC, Intel Xeon).", "r²SCAN+rVV10 single point of a slab in our DFT code, 3 runs (60 to 200 atoms): 73 to 457 s each on 16 vCPUs (AMD EPYC, Intel Xeon)."]}